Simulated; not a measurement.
{"formula": "Ra2BiScO6", "space_group": "Fm-3m", "property": "Bader charges", "method": {"name": "r²SCAN, with Bader's analysis of the density", "program": "our DFT code", "known_error": "In our tests on over 100 crystals, our DFT code's and VASP's mean charges of an element differed by 0.01 e in the median, and by about 0.3 e at most, in perchlorates, where our DFT code's match a calculation with all the electrons."}, "notes": ["A Bader charge is not an oxidation state: in a salt it's usually smaller, and in an alloy it also counts how the atoms share the space.", "Our own script averages the atoms' charges, and gives any maximum of the density on a bond between two like atoms of a non-metal or metalloid to those atoms.", "The values leave out spin–orbit coupling.", "The remaining notes are on the crystal's structure and ground state.", "Nearly all the compounds of Ra from which the hull is built are copies of like elements' compounds, so a missing competing phase is likelier than usual.", "The gap in r²SCAN is typically 20 to 30% too narrow, by our tests."], "structure": {"cell": {"a": 8.48}, "sites": [["Ra", "8c", 0.25, 0.25, 0.25], ["Bi", "4a", 0, 0, 0], ["Sc", "4b", 0.5, 0.5, 0.5], ["O", "24e", 0.2496, 0, 0]], "relaxed_in": "r²SCAN", "starting_structure": "a guess, made by putting other elements into another crystal's structure, with its cell estimated from like compounds, by learned potentials and a fit to DFT's volumes"}, "values": {"mean_charges_e": {"Ra": 1.62, "Bi": 2.57, "Sc": 2.1, "O": -1.32}, "mean_basin_volumes_Å3": {"Ra": 24.8, "Bi": 12.1, "Sc": 8.4, "O": 13.7}}, "ground_state": {"method": "r²SCAN", "program": "our DFT code", "energy_above_hull_meV_per_atom": 0, "magnetic_order": "none"}, "run_times": {"this_property": ["Our DFT code, r²SCAN single point with Bader charges (10 atoms, 7×7×7 k-mesh): 11 s on 4 vCPUs (Intel Xeon)."]}}